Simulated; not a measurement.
{"formula": "La2PtAl6Si4", "space_group": "R-3m", "property": "Bader charges", "method": {"name": "r²SCAN, with Bader's analysis of the density", "program": "our DFT code", "known_error": "In our tests on over 100 crystals, our DFT code's and VASP's mean charges of an element differed by 0.01 e in the median, and by about 0.3 e at most, in perchlorates, where our DFT code's match a calculation with all the electrons."}, "notes": ["Sites are numbered by element in the order of the structure's list, and are given only where an element's atoms differ by 0.05 e or more.", "A Bader charge is not an oxidation state: in a salt it's usually smaller, and in an alloy it also counts how the atoms share the space.", "Our own script averages the atoms' charges, and gives any maximum of the density on a bond between two like atoms of a non-metal or metalloid to those atoms.", "Electrons between the atoms, as in an electride, count as an atom's unless the density has a maximum there.", "The values leave out spin–orbit coupling."], "structure": {"cell": {"a": 4.195, "c": 53.086}, "sites": [["La", "6c", 0, 0, 0.4326], ["Pt", "3a", 0, 0, 0], ["Al", "6c", 0, 0, 0.0476], ["Al", "6c", 0, 0, 0.1842], ["Al", "6c", 0, 0, 0.3193], ["Si", "6c", 0, 0, 0.1365], ["Si", "6c", 0, 0, 0.2695]], "relaxed_in": "r²SCAN", "starting_structure": "a guess, made by putting other elements into another crystal's structure, and relaxing or resizing it with learned potentials"}, "values": {"mean_charges_e": {"La": 1.45, "Pt": -4.35, "Al": 1.86, "Si": -2.42}, "charges_of_unlike_sites_e": {"Al1": 1.81, "Al2": 1.79, "Al3": 1.96, "Si1": -2.47, "Si2": -2.37}, "mean_basin_volumes_Å3": {"La": 23.2, "Pt": 39.4, "Al": 8.1, "Si": 33.9}}, "ground_state": {"method": "r²SCAN", "program": "our DFT code", "energy_above_hull_meV_per_atom": 5, "magnetic_order": "none"}, "run_times": {"this_property": ["Our DFT code, r²SCAN single point with Bader charges (13 atoms, 361 k-points): 31 s on 4 vCPUs (AMD EPYC)."]}}